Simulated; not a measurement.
{"property": "energy of slip along a plane", "host": "RhSi", "host_structure": "B20", "slip": "slip by [1 1 0] on (0 0 1)", "series": ["The slip by [1 1 0] on (0 0 1) in B20 crystals", "Slip in B20 RhSi"], "definition": "It's the generalised stacking-fault energy: the excess over the perfect crystal, for each unit of area, as the crystal above a plane slips on that below. Its highest value is the unstable fault energy, and isn't a dislocation's Peierls barrier. On the straight path the atoms and the cell relax only along the normal. On the free path they also relax sideways, at right angles to the vector. No atom relaxes along the vector, and the plane keeps its smallest cell, so a lower route may exist. This slip was chosen for its wide gap and short vector, and needn't be one that the crystal uses. Where the plane has unlike gaps between its layers of atoms, the curve is for one of them, which the structure shows.", "method": "r²SCAN, with plane waves and PAW, in a leaning periodic cell of 40 atoms with no vacuum, and one slip plane in its 23 Å. The learned potential PET-MAD mapped 187 shifts, up to 2.3 Å to either side of the straight path, in each of 2 gaps between atomic planes, and chose the gap. Its lowest route gave the free path's starts. The plane waves faded out smoothly about a cutoff of 450 eV, with Gaussian smearing of 0.2 eV, and energies are taken to zero width. It was relaxed on 7×7×1 k-points, and its energy is on 12×12×2. The DFT code's search for lower electronic states ran on each final structure, on the coarser mesh, and included magnetic ones. PBEsol, RPBE and LDA repeated the highest points as single points on r²SCAN's structures, at 360, 360 and 360 eV. The structures were scaled by 0.998 for PBEsol, 1.012 for RPBE and 0.992 for LDA, which brings the pure host to that functional's own volume. There is no spin–orbit coupling, and no vibration or temperature. Neighbours are listed out to 3.03 Å, or to 1.22 times the nearest one's distance if that is more.", "known_errors": "The energy of slip hasn't been checked against measurements. Cells half as long again moved six curves' tops by 0.3% on average. A search on a wider grid, with about four times the points, found no lower unbroken path for any of 20 curves drawn at random.", "geometry_r2SCAN": {"vector_in_the_printed_cells_ang": [-4.683, -4.683, 0.0], "its_length_ang": 6.623, "gap_between_the_atomic_planes_ang": 1.429}, "straight_path": {"highest_energy_mJ_per_m2": {"r2SCAN": 2120, "PBEsol": 2277, "RPBE": 1885, "LDA": 2308}, "agreement": "The methods agree on the sign. They span 423, or 20% of their mean size.", "its_share_of_the_vector": 0.71, "steepest_slope_r2SCAN_GPa": 19.59, "curve_r2SCAN": {"share_of_the_vector": [0.062, 0.125, 0.188, 0.25, 0.312, 0.375, 0.438, 0.5, 0.562, 0.625, 0.688, 0.71, 0.75, 0.812, 0.875, 0.938], "energy_mJ_per_m2": [396, 1077, 1532, 1608, 1425, 1239, 1272, 1543, 1832, 2025, 2113, 2120, 2091, 1820, 1201, 416], "restoring_stress_GPa": [15.83, 14.68, 5.87, -1.8, -5.54, -2.47, 4.22, 7.22, 6.01, 3.33, 1.01, 0.07, -2.42, -10.52, -17.98, -17.38], "expansion_along_the_normal_ang": [0.1, 0.3, 0.48, 0.59, 0.6, 0.58, 0.59, 0.7, 0.82, 0.9, 0.87, 0.83, 0.7, 0.38, 0.18, 0.05], "shortest_distance_across_the_plane_ang": ["Si–Rh 2.31", "Si–Rh 2.27", "Si–Rh 2.28", "Si–Rh 2.29", "Si–Rh 2.27", "Si–Rh 2.29", "Si–Rh 2.36", "Si–Rh 2.54", "Si–Si 2.58", "Si–Si 2.57", "Si–Si 2.56", "Si–Si 2.55", "Si–Si 2.52", "Si–Si 2.42", "Si–Si 2.45", "Si–Rh 2.48"]}, "at_the_highest_point_r2SCAN": {"on_the_coarser_mesh_mJ_per_m2": 2132, "nearest_inequivalent_atoms": [{"element": "Si", "height_ang": -1.92, "neighbours_ang": "1 Rh at 2.419, 1 Rh at 2.468, 1 Rh at 2.486, 1 Rh at 2.534, 1 Rh at 2.597, 1 Rh at 2.631, 2 Si at 2.859, 2 Si at 2.950, 1 Si at 2.978", "bader_charge_e": 0.71}, {"element": "Rh", "height_ang": -1.22, "neighbours_ang": "1 Si at 2.419, 1 Si at 2.440, 1 Si at 2.468, 1 Si at 2.480, 1 Si at 2.528, 1 Rh at 2.673, 1 Rh at 2.845, 2 Rh at 2.879, 1 Si at 2.977", "bader_charge_e": -0.77}, {"element": "Si", "height_ang": -1.21, "neighbours_ang": "1 Rh at 2.460, 2 Rh at 2.480, 2 Rh at 2.527, 1 Si at 2.555, 1 Si at 2.853, 2 Si at 2.859", "bader_charge_e": 0.54}, {"element": "Si", "height_ang": 1.09, "neighbours_ang": "1 Rh at 2.484, 1 Rh at 2.520, 1 Rh at 2.531, 1 Rh at 2.554, 1 Si at 2.555, 1 Rh at 2.567, 2 Si at 2.894, 1 Si at 2.935, 1 Rh at 2.977", "bader_charge_e": 0.53}, {"element": "Rh", "height_ang": 1.22, "neighbours_ang": "2 Si at 2.422, 1 Si at 2.470, 1 Si at 2.484, 1 Si at 2.531, 1 Rh at 2.673, 1 Rh at 2.829, 2 Rh at 2.876", "bader_charge_e": -0.78}, {"element": "Si", "height_ang": 1.93, "neighbours_ang": "1 Rh at 2.422, 1 Rh at 2.470, 1 Rh at 2.485, 1 Rh at 2.532, 1 Rh at 2.580, 1 Rh at 2.610, 2 Si at 2.894, 2 Si at 2.935, 1 Si at 2.951", "bader_charge_e": 0.71}], "cell_ang": [[4.683, 0.0, 0.0], [0.0, 4.683, 0.0], [1.358, 1.358, 24.243]], "atoms_ang": ["Rh 3.056 0.715 0.755", "Si 3.943 3.081 0.781", "Si 0.740 0.740 1.641", "Rh 1.627 3.056 1.666", "Rh 3.968 3.968 3.096", "Si 3.081 1.602 3.124", "Si 1.602 3.943 3.979", "Rh 0.715 1.627 4.002", "Rh 3.056 0.715 5.432", "Si 3.943 3.081 5.473", "Si 0.740 0.740 6.335", "Rh 1.627 3.056 6.323", "Rh 3.968 3.968 7.733", "Si 3.081 1.602 7.909", "Si 1.602 3.943 8.617", "Rh 0.715 1.627 8.608", "Rh 4.414 2.073 11.053", "Si 0.618 4.439 10.922", "Si 2.098 2.098 11.760", "Rh 2.985 4.414 11.915", "Rh 5.326 5.326 13.317", "Si 4.439 2.960 13.306", "Si 2.960 5.301 14.163", "Rh 2.073 2.985 14.214", "Rh 4.414 2.073 15.640", "Si 5.301 4.439 15.657", "Si 2.098 2.098 16.515", "Rh 2.985 4.414 16.547", "Rh 5.326 5.326 17.977", "Si 4.439 2.960 17.998", "Si 2.960 5.301 18.857", "Rh 2.073 2.985 18.888", "Rh 4.414 2.073 20.316", "Si 5.301 4.439 20.339", "Si 2.098 2.098 21.201", "Rh 2.985 4.414 21.228", "Rh 5.326 5.326 22.657", "Si 4.439 2.960 22.681", "Si 2.960 5.301 23.543", "Rh 2.073 2.985 23.570"]}}, "free_path": "It leapt 2.5 Å sideways between two points, past a ridge that wasn't calculated, so it gives no barrier.", "perfect_crystal_r2SCAN": {"space_group": "P2_13 (198)", "unstrained_cell_to_which_the_indices_refer": {"a_ang": 4.683, "b_ang": 4.683, "c_ang": 4.683, "alpha": 90.0, "beta": 90.0, "gamma": 90.0}, "bulk_modulus_at_fixed_shape_and_sites_GPa": 249, "atoms": [{"element": "Rh", "neighbours_ang": "3 Si at 2.480, 1 Si at 2.519, 3 Si at 2.528, 6 Rh at 2.891", "bader_charge_e": -0.81}, {"element": "Si", "neighbours_ang": "3 Rh at 2.480, 1 Rh at 2.519, 3 Rh at 2.528, 6 Si at 2.901", "bader_charge_e": 0.81}]}, "run_times": ["r²SCAN relaxation of the perfect crystal, in the DFT code (8 atoms): 57 s on 8 vCPUs (AMD EPYC).", "a search of paths of slip on the learned potential PET-MAD (24 atoms): 68 s on 16 vCPUs (Intel Xeon).", "r²SCAN single points of the perfect crystal, in the DFT code (40 atoms): 137 s on 8 vCPUs (AMD EPYC).", "r²SCAN relaxations and single points along a slip, in the DFT code, 32 runs (40 atoms): 176 to 486 s each on 16 vCPUs (AMD EPYC).", "PBEsol search for the perfect crystal's volume, in the DFT code (8 atoms): 14 s on 8 vCPUs (AMD EPYC).", "PBEsol single points on r²SCAN's structures, in the DFT code (40 atoms): 154 s on 16 vCPUs (AMD EPYC).", "RPBE search for the perfect crystal's volume, in the DFT code (8 atoms): 19 s on 8 vCPUs (AMD EPYC).", "RPBE single points on r²SCAN's structures, in the DFT code (40 atoms): 160 s on 16 vCPUs (AMD EPYC).", "LDA search for the perfect crystal's volume, in the DFT code (8 atoms): 15 s on 8 vCPUs (AMD EPYC).", "LDA single points on r²SCAN's structures, in the DFT code (40 atoms): 207 s on 16 vCPUs (AMD EPYC)."]}